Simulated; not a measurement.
{"material": "P-4m2 Si₃Ge(110) [diamond structure (100)] on Pnma MoO₃(100)", "family": "junctions of semiconductors and insulators", "design": {"substrate": "MoO3", "film": "Si3Ge", "fit": 1}, "method": "One abrupt interface between two stoichiometric slabs in vacuum, at 0 K, with the film strained to the substrate. Indices are on the axes of each space group's standard setting. Each crystal was relaxed beforehand in r²SCAN+rVV10 in VASP. The learned potential PET-MAD ranked its faces and endings, and with D3 chose the arrangement, and but for magnetic metals and some other magnets set the film's thinning and inner displacements and each slab's far face, which DFT holds as they are. r²SCAN+rVV10 in our DFT code (PAW, 480 eV, dipole correction) relaxed up to 6 Å on each side of the interface, and the same atoms of each slab alone, for up to three pairs of endings. The values are those of the pair with the highest work of separation less the cost of its two cuts, which is the potential's less what the bare slabs gain in DFT. Band edges are those of the unstrained bulk crystals in HSE06, plus any spin–orbit shift from r²SCAN in VASP, lined up by the atoms' potentials in each slab's middle, and followed to the interface along any field there.", "check_against_measurements": {"summary": "The valence offsets were compared with published measurements on 103 pairs, whatever face was measured, and the conduction offsets on 40, many of them derived from measured gaps. They were 0.91 and 0.93 eV off (root mean square). Half of the valence offsets were within 0.38 eV, but 19 missed by over 1 eV, and the worst by 3.9 eV. Sorted afterwards, those with a face that is said to be made neutral by a partly filled plane, or with a warning of a field, did no better than predicting no change, and those with a gap of over 6 eV were about 1.2 eV off. The work and the dipole are unchecked. About a fifth of the library was added after this comparison: most of its magnets, ordered alloys and semimetals, every crystal of over 24 atoms, and those with Pr, Nd or a noble gas.", "properties": {"valence offset": {"bar": "missed, with a mean error in a change of 0.92 eV, against a bar of 0.35 and 1.76 for predicting no change", "least_change_taken_as_resolved": "0.95 eV"}, "conduction offset": {"bar": "missed, with a mean error in a change of 0.70 eV, against a bar of 0.35 and 1.42 for predicting no change", "least_change_taken_as_resolved": "0.95 eV"}}}, "warnings": ["Under this face, Si₃Ge's ordered cell has planes with unlike shares of Si and Ge, where a random alloy's are alike. So its bare levels and the values belong to this ordering and ending, and needn't be the alloy's.", "Si₃Ge is a small ordered cell, which stands for a crystal whose mixed atoms are usually disordered. Its gap and band edges may differ from a random one's by a few tenths of an eV.", "Nothing tests how far the two crystals would react in time, or whether this interface could be grown. Other faces, endings or oxygen contents can give very different values."], "caution": "Some of these results are doubtful; see the notes after them.", "substrate": {"formula": "MoO3", "space_group": "Pnma", "lattice_lengths_A": [13.616, 3.687, 3.901], "face": "(100)", "cells_in_the_ending": 1, "outer_planes_before_relaxing": "O, MoO at 1.8 Å, O at 2.2 Å", "on_the_relaxed_bare_face": "each element's outermost atom lies at a depth of 0.0 Å for O and 1.7 Å for Mo", "hse06_gap_eV": 3.2, "r2scan_rvv10_gap_without_spin_orbit_coupling_eV": 2.25, "spin_orbit_coupling_included": true, "bare_ionisation_energy_eV": 9.57, "bare_electron_affinity_eV": 6.37}, "film": {"formula": "Si3Ge", "space_group": "P-4m2", "lattice_lengths_A": [3.868, 3.868, 5.496], "face": "(110)", "cells_in_the_ending": 1, "outer_planes_before_relaxing": "Si, SiGe at 1.4 Å, Si₂ at 2.7 Å (the cut goes through a plane of Si₂, and leaves it partly filled, with Si)", "on_the_relaxed_bare_face": "each element's outermost atom lies at a depth of 0.0 Å for Si and 1.4 Å for Ge", "note": "The lattice lengths are the unstrained crystal's, and the bare levels the strained film's.", "hse06_gap_eV": 0.82, "r2scan_rvv10_gap_without_spin_orbit_coupling_eV": 0.47, "spin_orbit_coupling_included": true, "bare_ionisation_energy_eV": 4.82, "bare_electron_affinity_eV": 4.0}, "fit": "1 cell of Si₃Ge(110) on 2 of MoO₃(100), with [001] along [011], in 28.8 Å² and 88 atoms; the film is strained by +0.6% and −4.9% in the plane and +1.9% along its normal", "values": {"valence_offset_eV": 2.68, "conduction_offset_eV": 0.3, "work_of_separation_J_per_m2": 2.14, "shortest_distance_across_A": 1.68, "interface_dipole_eV": -2.08, "alignment": "staggered (type II), with the lower conduction edge in MoO₃ and the higher valence edge in Si₃Ge"}, "standard_errors": {"valence_offset_eV": 0.2, "conduction_offset_eV": 0.2, "interface_dipole_eV": 0.2}, "definitions": {"valence_offset_eV": "The film's valence edge less the substrate's.", "conduction_offset_eV": "The film's conduction edge less the substrate's.", "work_of_separation_J_per_m2": "The energy to part the interface into two relaxed slabs, with the film still strained.", "shortest_distance_across_A": "The shortest distance between an atom of the substrate and one of the film.", "interface_dipole_eV": "How far joining raises the film's levels against the substrate's, from where a common vacuum level puts them.", "standard_errors": "Rough allowances for tied endings, a field in a slab, charge in r²SCAN's bands or a semimetal's gap on the k-mesh. They aren't statistical, and leave out the method's own error."}, "search": ["the learned potential PET-MAD, with D3's dispersion, relaxed 32 placings, and has a work of separation of 2.27 J/m² for this one", "MoO₃ ends, before relaxing and in one cell of its face, in O, MoO at 1.8 Å, O at 2.2 Å", "Si₃Ge ends, before relaxing and in one cell of its face, in Si, SiGe at 1.4 Å, Si₂ at 2.7 Å (the cut goes through a plane of Si₂, and leaves it partly filled, with Si)", "Si₃Ge's indices are on its ordered cell's axes, and its (110) is the (100) face of its parent diamond structure", "the far face of Si₃Ge, away from the interface, is capped with hydrogen, which the count of atoms includes"], "other_endings": [], "bonding": "shortest distance across 1.68 Å (Si–O, the film's atom first); contacts within 1.17 times their covalent radii and 0.7 Å of both atoms' shortest: Si–O 10.4 per nm² at 1.68–1.71 Å", "structure": {"cell_A": [[3.687, 3.901, 0.0], [-3.687, 3.901, 0.0], [0.0, 0.0, 60.48]], "symbols": "O Mo O O O O Mo O O Mo O O O O Mo O O Mo O O O O Mo O O Mo O O O O Mo O O Mo O O O O Mo O O Mo O O O O Mo O Si Ge Si Si Si Ge Si Si Si Ge Si Si Si Ge Si Si Si Ge Si Si Si Ge Si Si Si Ge Si Si Si Ge Si Si Si Ge Si Si H H H H", "substrate_atoms": 48, "positions_from_the_learned_potential_A": [[-2.77, 4.01, 7.19], [-2.77, 4.18, 8.85], [0.92, 2.02, 9.06], [-0.93, 3.89, 9.39], [0.92, 3.9, 11.23], [-0.93, 5.78, 11.53], [2.76, 3.61, 11.75], [2.77, 3.77, 13.42], [0.92, 1.82, 14.01], [0.92, 1.65, 15.68], [0.92, 3.82, 15.9], [-0.92, 5.85, 16.21], [0.92, 1.95, 18.03], [-0.92, 3.98, 18.34], [-0.92, 6.15, 18.56], [-0.92, 5.99, 20.23], [-2.77, 4.04, 20.82], [-2.79, 4.17, 22.48], [0.87, 2.03, 22.73], [-0.9, 4.03, 23.12], [0.95, 4.08, 25.16], [-1.11, 5.94, 26.04], [2.83, 4.09, 25.47], [-0.49, 0.57, 27.26], [0.92, 4.01, 7.19], [0.92, 4.18, 8.85], [0.92, 5.92, 9.06], [2.76, 3.89, 9.39], [-2.77, 3.9, 11.23], [-0.93, 1.88, 11.53], [-0.92, 3.61, 11.75], [-0.92, 3.77, 13.42], [0.92, 5.72, 14.01], [0.92, 5.55, 15.68], [-2.77, 3.82, 15.9], [-0.92, 1.95, 16.21], [0.92, 5.85, 18.03], [2.77, 3.98, 18.34], [-0.92, 2.25, 18.56], [-0.92, 2.08, 20.23], [0.92, 4.04, 20.82], [0.95, 4.19, 22.46], [0.98, 5.95, 22.69], [2.74, 3.89, 23.15], [-2.79, 3.82, 24.85], [-0.79, 2.0, 25.08], [-0.9, 3.78, 25.22], [-1.18, 3.66, 27.08], [0.26, 7.26, 52.41], [0.29, 5.35, 51.05], [0.29, 1.29, 51.0], [2.14, 5.29, 49.61], [-1.56, 5.22, 49.61], [2.12, 3.3, 48.27], [-1.54, 3.3, 48.25], [0.31, 7.22, 46.83], [0.27, 3.28, 46.82], [0.29, 5.25, 45.47], [0.29, 1.35, 45.49], [2.16, 5.26, 44.04], [-1.58, 5.24, 44.04], [2.13, 3.3, 42.68], [-1.56, 3.3, 42.7], [0.32, 7.21, 41.26], [0.26, 3.29, 41.26], [0.29, 5.25, 39.9], [0.29, 1.35, 39.91], [2.16, 5.26, 38.47], [-1.58, 5.24, 38.47], [2.13, 3.3, 37.11], [-1.56, 3.3, 37.12], [0.32, 7.21, 35.68], [0.26, 3.29, 35.68], [0.29, 5.25, 34.32], [0.29, 1.35, 34.34], [2.15, 5.26, 32.87], [-1.57, 5.25, 32.91], [2.08, 3.27, 31.49], [-1.52, 3.33, 31.57], [0.34, 7.27, 30.16], [0.21, 3.3, 30.0], [0.76, 5.35, 28.86], [0.27, 1.27, 28.61], [-1.21, 5.28, 27.56], [2.73, 3.35, 53.27], [-2.23, 3.35, 53.29], [0.32, 4.17, 52.01], [0.32, 2.46, 51.9]], "relaxed_positions_A": [[-2.77, 4.01, 7.19], [-2.77, 4.18, 8.85], [0.92, 2.02, 9.06], [-0.93, 3.89, 9.39], [0.92, 3.9, 11.23], [-0.93, 5.78, 11.53], [2.76, 3.61, 11.75], [2.77, 3.77, 13.42], [0.92, 1.82, 14.01], [0.92, 1.65, 15.68], [0.92, 3.82, 15.9], [-0.92, 5.85, 16.21], [0.92, 1.95, 18.03], [-0.92, 3.98, 18.34], [-0.92, 6.15, 18.56], [-0.92, 5.99, 20.23], [-2.77, 4.04, 20.82], [-2.79, 4.11, 22.49], [0.85, 2.05, 22.73], [-0.91, 4.08, 23.15], [0.94, 4.16, 25.11], [-1.11, 6.0, 25.95], [2.81, 4.14, 25.4], [-0.54, 0.55, 27.24], [0.92, 4.01, 7.19], [0.92, 4.18, 8.85], [0.92, 5.92, 9.06], [2.76, 3.89, 9.39], [-2.77, 3.9, 11.23], [-0.93, 1.88, 11.53], [-0.92, 3.61, 11.75], [-0.92, 3.77, 13.42], [0.92, 5.72, 14.01], [0.92, 5.55, 15.68], [-2.77, 3.82, 15.9], [-0.92, 1.95, 16.21], [0.92, 5.85, 18.03], [2.77, 3.98, 18.34], [-0.92, 2.25, 18.56], [-0.92, 2.08, 20.23], [0.92, 4.04, 20.82], [0.94, 4.12, 22.48], [0.98, 5.95, 22.7], [2.74, 3.93, 23.19], [-2.78, 3.88, 24.83], [-0.78, 2.06, 25.11], [-0.92, 3.86, 25.23], [-1.2, 3.78, 27.08], [0.28, 7.36, 52.34], [0.31, 5.46, 50.98], [0.32, 1.39, 50.93], [2.17, 5.39, 49.55], [-1.53, 5.32, 49.54], [2.15, 3.4, 48.2], [-1.52, 3.4, 48.18], [0.33, 7.33, 46.77], [0.3, 3.38, 46.75], [0.32, 5.35, 45.4], [0.31, 1.45, 45.42], [2.19, 5.37, 43.97], [-1.56, 5.34, 43.98], [2.16, 3.4, 42.62], [-1.53, 3.4, 42.63], [0.34, 7.32, 41.19], [0.29, 3.39, 41.19], [0.32, 5.35, 39.83], [0.31, 1.45, 39.84], [2.19, 5.37, 38.4], [-1.56, 5.34, 38.4], [2.16, 3.4, 37.04], [-1.53, 3.4, 37.06], [0.34, 7.32, 35.61], [0.29, 3.39, 35.61], [0.32, 5.35, 34.25], [0.31, 1.45, 34.27], [2.17, 5.35, 32.8], [-1.54, 5.35, 32.84], [2.09, 3.36, 31.42], [-1.51, 3.43, 31.52], [0.36, 7.38, 30.11], [0.21, 3.4, 29.93], [0.73, 5.46, 28.8], [0.22, 1.36, 28.54], [-1.25, 5.41, 27.52], [2.76, 3.46, 53.2], [-2.2, 3.46, 53.22], [0.35, 4.27, 51.94], [0.35, 2.56, 51.84]], "largest_force_eV_per_A": 0.049}, "notes_on_the_results": {"warnings": ["The slab of Si₃Ge carries a field, by which its levels are put 0.14 eV higher at the interface than in its middle. The values are less sure for that.", "Alone, the slab of Si₃Ge has states deep in its gap, as a face that isn't fully reconstructed does. Its bare levels, the dipole and the work may therefore be far from a real surface's, and so may the line-up where the crystals hardly bond.", "In r²SCAN's narrower gaps the two crystals' bands overlap, so charge that passes between them may make the offsets too small."]}, "run_times": ["structure search with the learned potential PET-MAD and D3 (88 atoms): 172 s on 16 vCPUs (AMD EPYC).", "r²SCAN+rVV10 potentials and edges of a bulk crystal in our DFT code, 2 runs (4 to 16 atoms): 4 to 6 s each on 16 vCPUs (AMD EPYC).", "HSE06 band edges of a bulk crystal in our DFT code, 2 runs (4 to 16 atoms): 7 to 13 s each on 16 vCPUs (AMD EPYC, Intel Xeon).", "r²SCAN+rVV10 relaxation of a slab in our DFT code, 3 runs (40 to 88 atoms): 73 to 410 s each on 16 vCPUs (AMD EPYC).", "r²SCAN+rVV10 single point of a slab in our DFT code, 3 runs (40 to 88 atoms): 18 to 63 s each on 16 vCPUs (AMD EPYC, Intel Xeon)."]}